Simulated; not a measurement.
{"material": "I-4 Zr₃Te(110) on Pm-3m SrTiO₃(100)", "family": "metals on semiconductors and insulators", "design": {"substrate": "SrTiO3", "film": "Zr3Te", "fit": 1}, "method": "One abrupt interface between two stoichiometric slabs in vacuum, at 0 K, with the film strained to the substrate. Indices are on the axes of each space group's standard setting. Each crystal was relaxed beforehand in r²SCAN+rVV10 in VASP. The learned potential PET-MAD ranked its faces and endings, and with D3 chose the arrangement, and but for magnetic metals and some other magnets set the film's thinning and inner displacements and each slab's far face, which DFT holds as they are. r²SCAN+rVV10 in our DFT code (PAW, 480 eV, dipole correction) relaxed up to 6 Å on each side of the interface, and the same atoms of each slab alone, for up to three pairs of endings. The values are those of the pair with the highest work of separation less the cost of its two cuts, which is the potential's less what the bare slabs gain in DFT. Band edges are those of the unstrained bulk crystals in HSE06, plus any spin–orbit shift from r²SCAN in VASP, lined up by the atoms' potentials in each slab's middle, and followed to the interface along any field there.", "check_against_measurements": {"summary": "The barriers were compared with published measurements on 249 pairs, whatever face was measured and with a pair's two barriers related by its measured gap, and were 0.45 eV off for electrons and 0.53 for holes (root mean square), with the largest misses on wide gaps. Their differences between two substrates under one metal beat predicting none, though for electrons only narrowly without the gaps of over 5 eV, but those between two metals on one substrate didn't: they were 0.44 eV off against 0.38, though 70% of those measured at 0.2 eV or more had the right sign. The works were compared with those of 62 pairs, mostly from liquid drops on ceramics or glass and then raised by 28% (the median by which the solid metals' calculated surface energies exceed their liquids' measured surface tensions), and were 0.76 J/m² too high on average, most of all on nitrides, SiC and diamond, and their differences were worse than predicting none (1.04 against 0.54 J/m²). The dipole is unchecked. Where two metals' barriers were calculated to differ by 0.65 eV or more, the measured difference was typically a third of that, so a ranking of metals is the calculation's, and may not hold in real contacts. The 25 electron barriers that were calculated at 0.6 eV or less, with 1.5 eV or more for holes, were 0.5 eV too low on average. About a fifth of the library was added after this comparison: most of its magnets, ordered alloys and semimetals, every crystal of over 24 atoms, and those with Pr, Nd or a noble gas. Eleven electron barriers with those metals, seven of them Cr's, were then 0.77 eV off, or 0.43 without Cr on BN, which was 2.2 eV too low. Three more were stopped unfinished.", "properties": {"electron barrier": {"bar": "missed, with an error in a change of substrate of 0.63 eV, against a bar of 0.40 and 1.31 for predicting no change", "least_change_taken_as_resolved": "0.65 eV"}, "hole barrier": {"bar": "missed, with an error in a change of substrate of 0.80 eV, against a bar of 0.40 and 1.71 for predicting no change", "least_change_taken_as_resolved": "0.8 eV"}}, "failed": {"a barrier's change between two metals on one substrate": "an error of 0.44 eV, against a bar of 0.40 and 0.38 for predicting no change", "work of separation": "an error in a change of 1.04 J/m², against a bar of 0.45 and 0.54 for predicting no change"}}, "known_limit": "Against measurements of liquid metals on crystals with a gap, this method's works of separation did worse than predicting no change. They are those of ideal, clean faces, and can be many times the measured ones, above all on diamond, SiC and nitrides.", "warnings": ["Nothing tests how far the two crystals would react in time, or whether this interface could be grown. Other faces, endings or oxygen contents can give very different values."], "caution": "Some of these results are doubtful; see the notes after them.", "substrate": {"formula": "SrTiO3", "space_group": "Pm-3m", "lattice_lengths_A": [3.902, 3.902, 3.902], "face": "(100)", "cells_in_the_ending": 1, "outer_planes_before_relaxing": "TiO₂, SrO at 2.0 Å", "on_the_relaxed_bare_face": "each element's outermost atom lies at a depth of 0.0 Å for O, 0.1 Å for Ti and 1.8 Å for Sr", "hse06_gap_eV": 3.34, "r2scan_rvv10_gap_without_spin_orbit_coupling_eV": 2.27, "spin_orbit_coupling_included": true, "bare_ionisation_energy_eV": 7.16, "bare_electron_affinity_eV": 3.83}, "film": {"formula": "Zr3Te", "space_group": "I-4", "lattice_lengths_A": [11.365, 11.365, 5.649], "face": "(110)", "cells_in_the_ending": 1, "outer_planes_before_relaxing": "Zr, Zr₂ at 1.3 Å, Zr₂ at 1.7 Å, Zr at 3.0 Å", "on_the_relaxed_bare_face": "each element's outermost atom lies at a depth of 0.0 Å for Zr and 3.3 Å for Te", "note": "The lattice lengths are the unstrained crystal's, and the bare levels the strained film's.", "bare_work_function_eV": 3.58}, "fit": "1 cell of Zr₃Te(110) on 3 of SrTiO₃(100), with [001] along [011], in 45.7 Å² and 107 atoms; the film is strained by +3.0% and −2.3% in the plane and −0.2% along its normal", "values": {"electron_barrier_eV": 0.07, "hole_barrier_eV": 3.27, "work_of_separation_J_per_m2": 3.08, "shortest_distance_across_A": 2.06, "interface_dipole_eV": -0.32}, "standard_errors": {"electron_barrier_eV": 0.2, "hole_barrier_eV": 0.2, "interface_dipole_eV": 0.2}, "definitions": {"electron_barrier_eV": "The substrate's conduction edge less the Fermi level.", "hole_barrier_eV": "The Fermi level less the substrate's valence edge.", "work_of_separation_J_per_m2": "The energy to part the interface into two relaxed slabs, with the film still strained.", "shortest_distance_across_A": "The shortest distance between an atom of the substrate and one of the film.", "interface_dipole_eV": "How far joining raises the film's levels against the substrate's, from where a common vacuum level puts them.", "standard_errors": "Rough allowances for tied endings, a field in a slab, charge in r²SCAN's bands or a semimetal's gap on the k-mesh. They aren't statistical, and leave out the method's own error."}, "search": ["the learned potential PET-MAD, with D3's dispersion, relaxed 48 placings of 6 pairs of endings, and has a work of separation of 3.29 J/m² for this one", "SrTiO₃ ends, before relaxing and in one cell of its face, in TiO₂, SrO at 2.0 Å", "Zr₃Te ends, before relaxing and in one cell of its face, in Zr, Zr₂ at 1.3 Å, Zr₂ at 1.7 Å, Zr at 3.0 Å"], "other_endings": ["in the same DFT with Zr₃Te ending in Zr₂, ZrTe at 0.6 Å, Te at 1.2 Å, Zr at 1.8 Å, which ranks 0.29 J/m² behind: electron barrier 0.15 eV, hole barrier 3.18 eV, dipole −0.71 eV and work of separation 2.72 J/m², with a bare work function of 3.27 eV for Zr₃Te and Zr–O nearest across (its joined cell's furthest atom, of Te, moved 0.93 Å; less sure, for charge in r²SCAN's own bands)", "in the same DFT with SrTiO₃ ending in SrO, TiO₂ at 2.0 Å and Zr₃Te ending in Zr₂, ZrTe at 0.6 Å, Te at 1.2 Å, Zr at 1.8 Å, which ranks 1.09 J/m² behind: electron barrier 0.16 eV, hole barrier 3.18 eV, dipole +1.86 eV and work of separation 1.93 J/m², with a bare ionisation energy of 4.59 eV for SrTiO₃, a bare work function of 3.27 eV for Zr₃Te and Zr–O nearest across (its joined cell's furthest atom, of Zr, moved 0.51 Å; less sure, for charge in r²SCAN's own bands and states deep in a bare slab's gap)"], "bonding": "shortest distance across 2.06 Å (Zr–O, the film's atom first); contacts within 1.17 times their covalent radii and 0.7 Å of both atoms' shortest: Zr–O 21.9 per nm² at 2.06–2.58 Å, Zr–Ti 6.6 per nm² at 2.70–2.93 Å", "structure": {"cell_A": [[3.902, 3.902, 0.0], [-7.804, 3.902, 0.0], [0.0, 0.0, 48.0]], "symbols": "Sr O Ti O O Sr O Ti O O Sr O Ti O O Sr O Ti O O Sr O Ti O O Sr O Ti O O Sr O Ti O O Sr O Ti O O Sr O Ti O O Sr O Ti O O Sr O Ti O O Sr O Ti O O Sr O Ti O O Sr O Ti O O Sr O Ti O O Te Te Zr Zr Zr Zr Zr Zr Te Te Zr Zr Zr Zr Zr Zr Te Te Zr Zr Zr Zr Zr Zr Te Te Zr Zr Zr Zr Zr Zr", "substrate_atoms": 75, "positions_from_the_learned_potential_A": [[-3.9, 3.9, 7.11], [-1.95, 5.85, 6.9], [-1.95, 5.85, 8.8], [-3.9, 5.85, 8.84], [-1.95, 3.9, 8.84], [-3.9, 3.9, 10.85], [-1.95, 5.85, 10.81], [-1.95, 5.85, 12.75], [-3.9, 5.85, 12.75], [-1.95, 3.9, 12.75], [-3.9, 3.9, 14.7], [-1.95, 5.85, 14.7], [-1.95, 5.85, 16.65], [-3.9, 5.85, 16.65], [-1.95, 3.9, 16.65], [-3.9, 3.9, 18.6], [-1.95, 5.85, 18.6], [-1.96, 5.83, 20.53], [-3.9, 5.86, 20.57], [-1.96, 3.88, 20.56], [-3.92, 3.85, 22.39], [-1.96, 5.72, 22.55], [-1.86, 5.74, 24.49], [-3.7, 5.85, 24.98], [-1.67, 3.81, 24.54], [-7.8, 3.9, 7.11], [-5.86, 5.85, 6.9], [1.95, 1.95, 8.8], [-0.0, 1.95, 8.84], [-5.85, 3.9, 8.84], [-7.8, 3.9, 10.85], [-5.85, 5.85, 10.81], [1.95, 1.95, 12.75], [0.0, 1.95, 12.75], [-5.85, 3.9, 12.75], [0.0, 0.0, 14.7], [1.95, 1.95, 14.7], [1.95, 1.95, 16.65], [0.0, 1.95, 16.65], [-5.85, 3.9, 16.65], [0.0, 0.0, 18.6], [1.95, 1.95, 18.6], [1.96, 1.98, 20.5], [0.01, 1.95, 20.6], [-5.83, 3.91, 20.64], [-7.76, 3.94, 22.31], [1.99, 2.2, 22.56], [-5.54, 5.97, 24.44], [0.58, 2.52, 25.29], [-5.86, 3.99, 24.17], [0.0, 3.9, 7.11], [-1.95, 1.95, 6.9], [-1.95, 1.95, 8.8], [-0.0, 5.85, 8.84], [1.95, 3.9, 8.84], [0.0, 3.9, 10.85], [-1.95, 1.95, 10.81], [-1.95, 1.95, 12.75], [-3.9, 1.95, 12.75], [1.95, 3.9, 12.75], [0.0, 3.9, 14.7], [-1.95, 1.95, 14.7], [-1.95, 1.95, 16.65], [-3.9, 1.95, 16.65], [1.95, 3.9, 16.65], [0.0, 3.9, 18.6], [-1.95, 1.95, 18.6], [-1.97, 1.94, 20.5], [-0.0, 5.84, 20.59], [1.96, 3.91, 20.5], [-0.05, 3.86, 22.36], [-1.96, 1.89, 22.58], [-2.15, 1.94, 24.52], [-3.94, 2.18, 24.79], [2.65, 4.12, 24.73], [-1.86, 5.35, 41.1], [-1.08, 1.23, 40.55], [-3.5, 3.08, 40.15], [0.29, 3.73, 39.82], [-4.24, 6.36, 39.55], [-6.77, 4.79, 38.19], [-1.55, 5.57, 38.06], [-2.05, 1.87, 37.75], [-4.01, 4.15, 37.54], [0.24, 3.47, 36.98], [-4.6, 6.8, 36.47], [-2.18, 4.22, 35.23], [-5.62, 3.37, 35.12], [0.06, 1.61, 34.8], [0.9, 5.05, 34.7], [-4.33, 6.56, 33.47], [-3.77, 3.62, 32.91], [0.85, 3.25, 32.38], [-1.42, 5.2, 32.24], [-1.64, 1.83, 31.95], [-6.39, 4.37, 31.73], [-4.87, 6.79, 30.17], [-3.55, 3.72, 30.0], [-0.1, 3.96, 29.7], [-2.07, 6.14, 29.53], [-1.75, 1.68, 28.98], [-6.65, 4.89, 28.66], [-4.17, 2.35, 27.07], [-3.75, 5.46, 27.14], [1.78, 3.6, 26.91], [-1.11, 3.32, 26.63], [-7.15, 4.27, 25.76]], "relaxed_positions_A": [[-3.9, 3.9, 7.11], [-1.95, 5.85, 6.9], [-1.95, 5.85, 8.8], [-3.9, 5.85, 8.84], [-1.95, 3.9, 8.84], [-3.9, 3.9, 10.85], [-1.95, 5.85, 10.81], [-1.95, 5.85, 12.75], [-3.9, 5.85, 12.75], [-1.95, 3.9, 12.75], [-3.9, 3.9, 14.7], [-1.95, 5.85, 14.7], [-1.95, 5.85, 16.65], [-3.9, 5.85, 16.65], [-1.95, 3.9, 16.65], [-3.9, 3.9, 18.6], [-1.95, 5.85, 18.6], [-1.96, 5.83, 20.53], [-3.9, 5.86, 20.58], [-1.96, 3.89, 20.54], [-3.92, 3.85, 22.41], [-1.95, 5.73, 22.55], [-1.88, 5.74, 24.48], [-3.73, 5.76, 24.96], [-1.67, 3.83, 24.54], [-7.8, 3.9, 7.11], [-5.86, 5.85, 6.9], [1.95, 1.95, 8.8], [-0.0, 1.95, 8.84], [-5.85, 3.9, 8.84], [-7.8, 3.9, 10.85], [-5.85, 5.85, 10.81], [1.95, 1.95, 12.75], [0.0, 1.95, 12.75], [-5.85, 3.9, 12.75], [0.0, 0.0, 14.7], [1.95, 1.95, 14.7], [1.95, 1.95, 16.65], [0.0, 1.95, 16.65], [-5.85, 3.9, 16.65], [0.0, 0.0, 18.6], [1.95, 1.95, 18.6], [1.96, 1.97, 20.51], [0.01, 1.96, 20.61], [-5.84, 3.91, 20.63], [-7.79, 3.93, 22.3], [2.01, 2.18, 22.58], [-5.58, 5.95, 24.46], [0.51, 2.52, 25.25], [-5.95, 3.98, 24.2], [0.0, 3.9, 7.11], [-1.95, 1.95, 6.9], [-1.95, 1.95, 8.8], [-0.0, 5.85, 8.84], [1.95, 3.9, 8.84], [0.0, 3.9, 10.85], [-1.95, 1.95, 10.81], [-1.95, 1.95, 12.75], [-3.9, 1.95, 12.75], [1.95, 3.9, 12.75], [0.0, 3.9, 14.7], [-1.95, 1.95, 14.7], [-1.95, 1.95, 16.65], [-3.9, 1.95, 16.65], [1.95, 3.9, 16.65], [0.0, 3.9, 18.6], [-1.95, 1.95, 18.6], [-1.97, 1.94, 20.52], [-0.0, 5.84, 20.6], [1.96, 3.91, 20.5], [-0.05, 3.86, 22.37], [-1.96, 1.92, 22.58], [-2.11, 1.96, 24.54], [-3.93, 2.19, 24.76], [2.59, 4.09, 24.7], [-1.89, 5.39, 41.11], [-1.1, 1.27, 40.57], [-3.52, 3.12, 40.16], [0.27, 3.76, 39.83], [-4.26, 6.4, 39.56], [-6.79, 4.82, 38.2], [-1.57, 5.6, 38.07], [-2.07, 1.9, 37.76], [-4.03, 4.19, 37.55], [0.22, 3.5, 36.99], [-4.62, 6.83, 36.48], [-2.2, 4.26, 35.24], [-5.64, 3.4, 35.13], [0.03, 1.64, 34.81], [0.88, 5.08, 34.71], [-4.36, 6.59, 33.48], [-3.79, 3.66, 32.92], [0.83, 3.28, 32.39], [-1.44, 5.24, 32.26], [-1.67, 1.86, 31.96], [-6.41, 4.4, 31.75], [-4.86, 6.78, 30.22], [-3.54, 3.68, 29.98], [-0.09, 3.97, 29.7], [-2.07, 6.14, 29.53], [-1.71, 1.65, 29.01], [-6.62, 4.91, 28.66], [-4.2, 2.35, 27.05], [-3.71, 5.47, 27.12], [1.74, 3.58, 26.91], [-1.13, 3.31, 26.69], [-7.23, 4.27, 25.79]], "largest_force_eV_per_A": 0.074}, "notes_on_the_results": {"warnings": ["The Fermi level has reached r²SCAN's own conduction band, whose carriers hold it back, so the barriers are less sure. The edges are read just behind the relaxed atoms.", "The crystals have begun to react or mix, and the values include that. These atoms have lost at least half of their shortest bonds to their own crystal, and are bonded to the other: 1 O of SrTiO₃ (from Ti to Zr)."]}, "run_times": ["structure search with the learned potential PET-MAD and D3 (107 atoms): 247 s on 16 vCPUs (AMD EPYC).", "r²SCAN+rVV10 potentials and edges of a bulk crystal in our DFT code (5 atoms): 4 s on 16 vCPUs (AMD EPYC).", "HSE06 band edges of a bulk crystal in our DFT code (5 atoms): 5 s on 16 vCPUs (Intel Xeon).", "r²SCAN+rVV10 relaxation of a slab in our DFT code, 7 runs (32 to 107 atoms): 61 to 992 s each on 16 vCPUs (AMD EPYC, Intel Xeon).", "r²SCAN+rVV10 single point of a slab in our DFT code, 7 runs (32 to 107 atoms): 28 to 425 s each on 16 vCPUs (AMD EPYC, Intel Xeon)."]}